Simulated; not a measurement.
{"formula": "Ag3ZnCr8Se16", "space_group": "R3m", "property": "magnetic ground state among collinear orders", "method": {"name": "r²SCAN", "program": "dft", "known_error": "On metals of V to Ni other than oxides and halides in our tests, it told rightly whether a magnet has a net moment or is an antiferromagnet in 82 of 96, made strong magnets' net moments 14% too large on average, and gave moments to 13 of 22 that have no magnetic order. Its competing phases and elements may have used any of our builds. Put on one zero, their energies agreed within 0.13 meV per atom in nine of ten, but about one magnetic run in fifty ended in another state."}, "notes": ["The moments are spins alone, and a site's is that within a sphere whose radius is about 0.4 of its atom's shortest bond.", "A label such as Ag1 counts that element's sites, in the structure's order.", "The polarisation is averaged over about 0.1 eV.", "Moments that are too large can reverse the polarisation's sign, as they do in iron.", "In our tests r²SCAN made most magnetic metals' net moments too large, a few by over half. A weak moment can be several times too large, and even a large one may not be real.", "Without a U, r²SCAN can turn an insulating sulfide or selenide with moments into a metal, as r²SCAN did GaV₄S₈ in our tests, though most such metals had no gap in HSE06 either."], "caution": "Some of these results are doubtful; see the notes after them.", "values": {"magnetic_order": "ferromagnetic", "kind_of_order_is_decided_in_this_method": true, "net_moment_μB_per_formula_unit": 21.85, "magnetisation_T": 0.42, "site_moments_μB": {"Ag1": -0.07, "Ag2": -0.09, "Ag3": -0.08, "Cr1": 2.91, "Cr2": 2.91, "Cr3": 2.9, "Cr4": 2.89, "Se1": -0.17, "Se2": -0.18, "Se3": -0.13, "Se4": -0.17, "Se5": -0.18, "Se6": -0.13, "Se7": -0.17, "Se8": -0.18}, "spin_polarisation_at_fermi_level_percent": 54, "list_of_orders": [{"order": "parallel spins", "energy_meV_per_magnetic_atom": 0}, {"order": "spins opposed in none of the Cr1–Cr4 pairs at 3.73 Å, none of the Cr2–Cr3 pairs at 3.76 Å, all of the Cr1–Cr3 pairs at 3.77 Å and none of the Cr2–Cr4 pairs at 3.79 Å", "energy_meV_per_magnetic_atom": 13.0}, {"order": "spins opposed in all of the Cr1–Cr4 pairs at 3.73 Å, none of the Cr2–Cr3 pairs at 3.76 Å, none of the Cr1–Cr3 pairs at 3.77 Å and none of the Cr2–Cr4 pairs at 3.79 Å", "energy_meV_per_magnetic_atom": 20}]}, "structure": {"cell": {"a": 7.52, "c": 36.901}, "sites": [["Ag", "3a", 0, 0, 0], ["Ag", "3a", 0, 0, 0.1252], ["Ag", "3a", 0, 0, 0.4991], ["Zn", "3a", 0, 0, 0.6244], ["Cr", "3a", 0, 0, 0.3125], ["Cr", "3a", 0, 0, 0.8125], ["Cr", "9b", 0.1655, 0.8345, 0.896], ["Cr", "9b", 0.1667, 0.8333, 0.3948], ["Se", "3a", 0, 0, 0.1947], ["Se", "3a", 0, 0, 0.4299], ["Se", "3a", 0, 0, 0.6911], ["Se", "3a", 0, 0, 0.931], ["Se", "9b", 0.1485, 0.8515, 0.7678], ["Se", "9b", 0.1543, 0.8457, 0.2692], ["Se", "9b", 0.1843, 0.8157, 0.0225], ["Se", "9b", 0.1844, 0.8156, 0.523]], "relaxed_in": "r²SCAN", "starting_structure": "a guess, made by putting other elements into another crystal's structure, and relaxing or resizing it with learned potentials"}, "ground_state": {"method": "r²SCAN", "program": "dft", "energy_above_hull_meV_per_atom": 2}, "notes_on_the_results": {"notes": ["By their coarse meshes of k-points, the list's energies can be several meV off.", "This is the lowest state found from 21 collinear starts. The list's distances and energies, per Cr, are from rougher runs with fewer k-points, on the structure relaxed from parallel spins. With the two compared states relaxed and with the full k-points, the best other state of short period (spins opposed in all of the Cr1–Cr4 pairs at 3.73 Å, none of Cr2–Cr3 at 3.76 Å, all of Cr1–Cr3 at 3.77 Å and none of Cr2–Cr4 at 3.79 Å) lies 26 meV per Cr higher. An order that turns over less often, as with two layers up and two down, or unevenly, as with one spin in four, lies closer to parallel spins, at +12.4 meV per Cr with the full k-points, but isn't counted as the best other state. At least one more order whose period is longer than the shortest in its direction lies closer too, and isn't counted either. The list leaves out further states, from +24 up.", "The ground state's Fermi level lies about 0.5 eV below a gap of about 0.7 eV, with 3 holes between them for every 28 atoms. It isn't a half-metal: the minority spin has a gap of 1.05 eV, but the Fermi level lies 0.29 eV below it."]}}